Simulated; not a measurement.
{"formula": "CaRu2O6", "space_group": "Pnma", "property": "magnetic ground state among collinear orders", "method": {"name": "r²SCAN", "program": "dft", "known_error": "On insulators without a U in our tests, it told rightly whether a magnet has a net moment or is an antiferromagnet in 124 of 135, missed measured ordered moments by 0.4 μB on average, and gave an order to 9 of 22 that really have none. Its competing phases and elements may have used one too. Put on one zero, their energies agreed within 0.13 meV per atom in nine of ten, but about one magnetic run in fifty ended in another state."}, "notes": ["The moments are spins alone, and a site's is that within a sphere whose radius is about 0.4 of its atom's shortest bond. That holds only a third to three quarters of a 4d or 5d ion's spin.", "A label such as O4 counts that element's sites, in the structure's order."], "caution": "Some of these results are doubtful; see the notes after them.", "structure": {"cell": {"a": 10.782, "b": 7.309, "c": 5.294}, "sites": [["Ca", "4c", 0.0456, 0.25, 0.0452], ["Ru", "8d", 0.1394, 0.501, 0.5589], ["O", "4c", 0.1446, 0.25, 0.4457], ["O", "4c", 0.3744, 0.25, 0.1733], ["O", "8d", 0.0231, 0.5418, 0.2742], ["O", "8d", 0.2177, 0.0627, 0.8676]], "relaxed_in": "r²SCAN", "starting_structure": "a guess, made by putting other elements into another crystal's structure, and relaxing or resizing it with learned potentials"}, "values": {"magnetic_order": "antiferromagnetic", "kind_of_order_is_decided_in_this_method": true, "net_moment_μB_per_formula_unit": 0.0, "site_moments_μB": {"Ru": [1.26, -1.26], "O4": [0.03, -0.03]}, "list_of_orders": [{"order": "the ground state's order (spins opposed in all of the Ru–Ru pairs at 3.07 Å, all at 3.57 Å, all at 3.64 Å and all at 3.66 Å)", "energy_meV_per_magnetic_atom": -234}, {"order": "spins opposed in none of the Ru–Ru pairs at 3.07 Å, all at 3.57 Å, all at 3.64 Å and all at 3.66 Å", "energy_meV_per_magnetic_atom": -212}, {"order": "spins opposed in half of the Ru–Ru pairs at 3.07 Å, all at 3.57 Å, half at 3.64 Å and half at 3.66 Å", "energy_meV_per_magnetic_atom": -199}, {"order": "spins opposed in all of the Ru–Ru pairs at 3.07 Å, all at 3.57 Å, none at 3.64 Å and none at 3.66 Å", "energy_meV_per_magnetic_atom": -181}, {"order": "parallel spins (0.9 μB on Ru)", "energy_meV_per_magnetic_atom": 0}]}, "ground_state": {"method": "r²SCAN", "program": "dft", "energy_above_hull_meV_per_atom": 0}, "notes_on_the_results": {"notes": ["By their coarse meshes of k-points, the list's energies can be several meV off.", "Spins are opposed in all of the Ru–Ru pairs at 3.07 Å and in all at 3.56 Å. The spins form alternating (210) layers, 2.2 Å apart. The pairs that O bridges at over 140° are Ru–O–Ru at 3.64 Å (142°) and 3.67 Å (144°), all opposed.", "This is the lowest state found from 35 collinear starts. The list's distances and energies, per Ru, are from rougher runs with fewer k-points, on the structure relaxed from parallel spins. With the two compared states relaxed and with the full k-points, this state lies 238 meV per Ru below parallel spins. The list leaves out further states, from −180 up. In the list, the state at 0 is a metal.", "Without a U, the gap in r²SCAN of a compound with moments on an open d shell can be several times too narrow.", "The ground state leaves out spin–orbit coupling, which is strong on Ru, and can change or remove the moments, and with them the order and any gap."]}}